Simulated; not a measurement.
{"series": "Adsorption of SiF4 on the Cl-ended (100) faces of Si and Ge", "what_changes": "the share of Ge", "about": "These values are gathered from the members' own records, and the series may have further members that aren't given here. A pair of members is compared in the methods that have both. The methods disagree on it if two put it in opposite orders, each by more than any stated margin, and it's otherwise too close to tell if one is within that margin. Signs are counted likewise. A percentage is null where the mean size is within the margin. Agreement between methods doesn't show that they're right.", "quantities": [{"quantity": "adsorption energy, in eV", "methods_and_checks": ["Plane-wave PAW DFT, with one adsorbate in a periodic slab's cell. A learned potential proposed the poses, r²SCAN+rVV10 relaxed the best, and the other functionals took its lowest structure, which they relaxed again on metals and left as it was elsewhere, so another form may be lower in them. Each value is for the lowest structure found in which the adsorbate stays whole, counted from the clean slab and the free adsorbate, and is negative for binding. A member that reacted in every start, or in effect in its lowest structure, is missing. Reactions weren't searched for and no barrier was calculated, so a member with no remark on a lower product may be only metastable too. Members can also differ in their cell, as each one's coverage shows, and unlike surfaces in their slab's thickness and in how fully they're ended."], "members": [{"member": "Si(100)-(2×1), with one Cl on each dimer atom", "note": "0.8 per nm²; no bond to the surface; its class is unchecked against measurements", "r²SCAN+rVV10": -0.18, "rev-vdW-DF2": -0.13, "RPBE-D3": -0.13, "HSE06-D3": -0.18, "ωB97M-V": -0.17}, {"member": "Si₀.₅Ge₀.₅(100)-(2×1), with one Cl on each dimer atom", "note": "0.8 per nm²; no bond to the surface; its class is unchecked against measurements", "r²SCAN+rVV10": -0.19, "rev-vdW-DF2": -0.14, "RPBE-D3": -0.14, "HSE06-D3": -0.19, "ωB97M-V": -0.18}, {"member": "Ge(100)-(2×1), with one Cl on each dimer atom", "note": "0.8 per nm²; no bond to the surface; its class is unchecked against measurements", "r²SCAN+rVV10": -0.23, "rev-vdW-DF2": -0.12, "RPBE-D3": -0.07, "HSE06-D3": -0.18, "ωB97M-V": -0.23}], "agreement": {"margin": 0.05, "all methods": {"on_each_member's_sign": {"agree": 3, "disagree": 0}, "on_each_pair's_order": {"agree": 0, "disagree": 1, "too_close_to_tell": 2}}, "rev-vdW-DF2 against r²SCAN+rVV10": {"on_each_member's_sign": {"agree": 3, "disagree": 0}, "on_each_pair's_order": {"agree": 0, "disagree": 0, "too_close_to_tell": 3}, "mean_difference": 0.07, "mean_absolute_difference_as_percent_of_the_mean_size": 35.0, "mean_absolute_difference_in_changes_between_members_as_percent_of_their_mean_size": null}, "RPBE-D3 against r²SCAN+rVV10": {"on_each_member's_sign": {"agree": 3, "disagree": 0}, "on_each_pair's_order": {"agree": 0, "disagree": 0, "too_close_to_tell": 3}, "mean_difference": 0.0867, "mean_absolute_difference_as_percent_of_the_mean_size": 43.3, "mean_absolute_difference_in_changes_between_members_as_percent_of_their_mean_size": null}, "HSE06-D3 against r²SCAN+rVV10": {"on_each_member's_sign": {"agree": 3, "disagree": 0}, "on_each_pair's_order": {"agree": 0, "disagree": 0, "too_close_to_tell": 3}, "mean_difference": 0.0167, "mean_absolute_difference_as_percent_of_the_mean_size": 8.3, "mean_absolute_difference_in_changes_between_members_as_percent_of_their_mean_size": null}, "ωB97M-V against r²SCAN+rVV10": {"on_each_member's_sign": {"agree": 3, "disagree": 0}, "on_each_pair's_order": {"agree": 0, "disagree": 0, "too_close_to_tell": 3}, "mean_difference": 0.00667, "mean_absolute_difference_as_percent_of_the_mean_size": 3.3, "mean_absolute_difference_in_changes_between_members_as_percent_of_their_mean_size": null}}}]}